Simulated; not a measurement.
{"formula": "RaTe2O6", "space_group": "Cmcm", "property": "effective masses", "method": {"name": "r²SCAN without spin–orbit coupling or phonons, as the bare bands' conductivity masses, averaged over each edge's carriers at 300 K", "program": "The DFT code and BoltzTraP2 26.3.1", "known_error": "In our tests against HSE06 with spin–orbit coupling, r²SCAN's mean masses were 8% off for the electrons of 12 semiconductors and 13% off for the holes of nine, which were mostly too light."}, "notes": ["A carrier's mass is the harmonic mean over directions.", "The distance to the next band is the least at one k-point, among the states within 0.1 eV of the edge.", "Values are capped at 50 mₑ. A heavier mass is only rough, and the interpolation's noise can make it far too light.", "Coordinates of k are in the reciprocal axes of the conventional cell.", "The remaining notes are on the crystal's structure and ground state.", "Nearly all the compounds of Ra from which the hull is built are copies of like elements' compounds, so a missing competing phase is likelier than usual.", "The gap in r²SCAN is typically 20 to 30% too narrow, by our tests."], "values": {"electron_mass_mₑ": 1.1, "electron_masses_by_direction_mₑ": {"along a": 0.67, "along c": 1.5, "along b": 1.8}, "electron_density_of_states_mass_mₑ": 1.2, "effective_density_of_conduction_states_at_300_K_per_cm3": 3.3e+19, "conduction_bottom_at": "Γ", "distance_to_the_next_conduction_band_eV": 1.38, "hole_mass_mₑ": 2.5, "hole_masses_by_direction_mₑ": {"along a": 0.99, "along c": 4.9, "along b": "over 50"}, "hole_density_of_states_mass_mₑ": 5.5, "effective_density_of_valence_states_at_300_K_per_cm3": 3.2e+20, "valence_top_at": "zone-boundary point k = (0.5, 0.5, 0)", "distance_to_the_next_valence_band_eV": 0.03}, "structure": {"cell": {"a": 5.632, "b": 13.166, "c": 7.372}, "sites": [["Ra", "4c", 0, 0.2806, 0.25], ["Te", "4a", 0, 0, 0], ["Te", "4c", 0, 0.5832, 0.25], ["O", "4c", 0, 0.7221, 0.25], ["O", "4c", 0, 0.9525, 0.25], ["O", "16h", 0.2355, 0.1023, 0.0461]], "relaxed_in": "r²SCAN", "starting_structure": "a guess, made by putting other elements into another crystal's structure, with its cell estimated from like compounds, by learned potentials and a fit to DFT's volumes"}, "ground_state": {"method": "r²SCAN", "program": "dft", "energy_above_hull_meV_per_atom": 0, "magnetic_order": "none"}, "notes_on_the_results": {"notes": ["Holes, whose edge lies at the zone-boundary point k = (0.5, 0.5, 0): 0.99 mₑ along a, 4.87 along c and 500 along b, with a harmonic mean of 2.46. Their density-of-states mass, with all bands and valleys, is 5.50 mₑ. At the edge's own wavevector, the next band lies 0.11 eV lower. Among the states within 0.1 eV of the edge, that vertical distance falls to about 0.03 eV."]}, "run_times": {"this_property": ["r²SCAN single point with band energies, 5 runs (18 atoms, 45 k-points): from 8 s (bands at 51 k-points) to 49 s (bands at 320 k-points) on 16 vCPUs, summing to 2.7 min.", "BoltzTraP2, band interpolation and Boltzmann transport (18 atoms, 3 bands, 545 irreducible k-points): 6 s on 4 vCPUs (AMD EPYC).", "Together these used 43 vCPU-minutes."]}}